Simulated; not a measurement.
{"formula": "Rb2TeSe2", "space_group": "Imm2", "property": "band gap", "method": {"name": "HSE06, without phonons or spin–orbit coupling, but for the values that name the coupling", "program": "dft", "known_error": "In our tests on 150 semiconductors to which it gave 1 to 4 eV, HSE06 missed the measured gap by 0.3 eV on average, and was up to about 1 eV too narrow in ionic ones."}, "notes": ["HSE06's band edges were sought on its k-mesh, at points where the ground state's bands lie at or near their edges, and where its own levels pointed to a narrower gap. So a place that symmetry doesn't fix is usually taken from those bands, and is only rough.", "The change that spin–orbit coupling makes to the gap is from HSE06 made self-consistent with it.", "Coordinates of k are in the reciprocal axes of the conventional cell."], "caution": "The crystal's structure or ground state is in some doubt; see the notes after the results.", "values": {"band_gap_eV": 1.17, "gap_type": "indirect", "valence_top_at": "near k = (0.67, 0, 0)", "conduction_bottom_at": "near k = (0.5, 0, 0)", "least_direct_gap_eV": 1.22, "least_direct_gap_at": "near k = (0.55, 0, 0)", "band_gap_with_spin_orbit_eV": 1.15, "least_direct_gap_with_spin_orbit_eV": 1.2}, "structure": {"cell": {"a": 7.982, "b": 10.022, "c": 4.144}, "sites": [["Rb", "4d", 0, 0.3003, 0], ["Te", "2a", 0, 0, 0.4885], ["Se", "4c", 0.2472, 0, 0.0058]], "relaxed_in": "r²SCAN+rVV10", "starting_structure": "a guess, made by putting other elements into another crystal's structure, and relaxing or resizing it with learned potentials"}, "ground_state": {"method": "r²SCAN+rVV10", "program": "dft", "energy_above_hull_meV_per_atom": 20, "band_gap_eV": 0.69, "band_gap_with_spin_orbit_eV": 0.68, "magnetic_order": "none"}, "notes_on_the_results": {"notes": ["At their nearest, the two edges' k-points lie 0.13 Å⁻¹ apart.", "The remaining notes are on the crystal's structure and ground state.", "The crystal lies 20 meV per atom above another structure of this formula, one from our own calculations in space group Cmc2_1."]}, "run_times": {"this_property": ["HSE06 single point with band energies, 2 runs (5 atoms): 17 s (32 k-points, bands at 2 k-points) and 22 s (128 k-points, bands at 3 k-points) on 16 vCPUs (Intel Xeon).", "HSE06+SOC single point with band energies (5 atoms, 32 k-points, bands at 2 k-points): 97 s on 16 vCPUs (Intel Xeon).", "Together these used 36 vCPU-minutes."]}}